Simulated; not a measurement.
{"material": "amorphous Si₄₂Y₃₅Al₂₃ oxide", "family": "silicate, aluminate and oxynitride glasses", "design": {"Al": 23, "Mg": 0, "Sr": 0, "La": 0, "Y": 35, "Sc": 0, "Ta": 0, "Ti": 0, "nitrogen": 0}, "nominal_atomic_percent": {"Si": 15.5, "Y": 12.91, "Al": 8.49, "O": 63.1}, "method": "One small cell of this glass, which a learned potential quenched from the melt. r²SCAN in the DFT code relaxed the atoms without spin, in a cell whose volume the potential had set, and HSE06 was run on the result. A gap lies between a cell's highest filled and lowest empty levels at Γ, so tail and defect states count. The formation energy is from the elements' crystals and O₂ and N₂ molecules, with no correction. The quench is many orders of magnitude faster than any real melt's, and the glass has no hydrogen or pores, so a deposited film may be denser or lighter. This composition may crystallise or unmix when it is really melted.", "check_against_measurements": "None of these values has been checked against measurements.", "atoms_in_the_cell": {"Al": 6, "O": 50, "Si": 13, "Y": 10}, "shows_crystalline_order": false, "formation_energy_ev_per_atom": -3.27, "r2scan_gap_ev": 4.742, "hse06_gap_ev": 5.811, "relaxation": {"converged": true, "steps": 7, "energy_change_ev": -0.107, "largest_force_left_ev_per_angstrom": 0.024}, "structure_from_the_learned_potential": {"cubic_cell_side_angstrom": 10.201, "positions_angstrom": {"Al": [[2.329, 7.461, 3.875], [9.813, 7.033, 3.159], [3.757, 5.035, 9.687], [9.529, 0.019, 8.935], [1.675, 4.857, 1.937], [2.508, 0.468, 3.387]], "O": [[9.343, 5.582, 4.099], [9.527, 7.351, 1.292], [4.057, 8.473, 7.143], [2.556, 9.156, 4.2], [5.966, 5.917, 2.29], [7.723, 2.814, 7.385], [4.635, 3.508, 8.893], [5.382, 7.334, 5.134], [0.372, 5.801, 8.263], [1.111, 1.241, 4.268], [7.106, 4.468, 4.787], [9.011, 7.49, 6.622], [6.028, 0.262, 5.288], [2.42, 0.514, 6.994], [6.168, 2.399, 3.694], [3.816, 7.001, 2.906], [4.484, 4.476, 3.795], [8.082, 3.94, 2.294], [1.507, 3.519, 5.716], [7.707, 3.822, 9.713], [5.089, 1.12, 8.186], [0.865, 0.08, 9.752], [5.634, 1.846, 0.566], [3.887, 1.334, 3.991], [2.417, 0.191, 1.67], [1.456, 8.383, 7.515], [9.194, 8.474, 9.093], [5.471, 5.626, 9.855], [1.337, 6.408, 2.719], [7.548, 6.383, 8.597], [2.376, 4.17, 8.667], [6.875, 8.76, 7.929], [8.411, 1.312, 9.468], [6.912, 7.994, 0.845], [3.445, 4.823, 1.4], [3.157, 9.384, 9.36], [3.087, 1.714, 9.795], [9.379, 3.009, 4.428], [0.487, 7.816, 4.521], [4.737, 6.063, 7.333], [1.36, 3.539, 2.993], [8.19, 8.014, 3.141], [3.072, 6.701, 9.591], [5.079, 3.355, 6.063], [10.119, 3.184, 8.714], [9.319, 0.257, 7.188], [2.762, 6.684, 5.507], [0.772, 4.948, 0.431], [8.645, 10.057, 1.411], [5.965, 0.037, 2.711]], "Si": [[0.83, 2.877, 4.37], [5.433, 0.924, 3.965], [4.439, 5.529, 2.557], [4.709, 1.974, 9.498], [8.184, 7.755, 7.971], [8.536, 2.801, 8.789], [2.782, 9.315, 7.72], [0.847, 4.472, 9.07], [8.316, 8.508, 1.529], [2.348, 0.352, 0.094], [8.455, 4.235, 3.845], [4.225, 7.082, 6.188], [5.668, 3.7, 4.6]], "Y": [[0.476, 6.188, 6.094], [5.204, 7.652, 9.122], [6.965, 0.636, 7.126], [7.409, 1.679, 1.605], [3.163, 2.676, 7.022], [1.029, 7.442, 9.7], [6.31, 4.59, 7.834], [5.922, 8.059, 3.252], [0.596, 9.695, 5.768], [7.442, 5.627, 0.705]]}}, "structure_relaxed_by_dft": {"cubic_cell_side_angstrom": 10.201, "positions_angstrom": {"Al": [[2.335, 7.444, 3.885], [9.811, 7.038, 3.152], [3.763, 5.071, 9.65], [9.509, 0.058, 8.945], [1.696, 4.857, 1.936], [2.523, 0.446, 3.381]], "O": [[9.357, 5.571, 4.084], [9.503, 7.332, 1.28], [4.036, 8.449, 7.174], [2.6, 9.133, 4.181], [6.006, 5.918, 2.325], [7.707, 2.811, 7.379], [4.64, 3.532, 8.881], [5.383, 7.238, 5.251], [0.355, 5.824, 8.284], [1.107, 1.211, 4.241], [7.121, 4.45, 4.765], [9.014, 7.579, 6.613], [6.003, 0.112, 5.213], [2.414, 0.506, 6.976], [6.228, 2.331, 3.74], [3.853, 6.967, 2.984], [4.52, 4.421, 3.775], [8.119, 3.905, 2.286], [1.539, 3.464, 5.693], [7.717, 3.881, 9.662], [5.058, 1.15, 8.156], [0.85, 0.172, 9.739], [5.646, 1.865, 0.537], [3.895, 1.332, 3.966], [2.435, 0.169, 1.653], [1.43, 8.408, 7.528], [9.198, 8.505, 9.095], [5.48, 5.64, 9.876], [1.342, 6.42, 2.698], [7.522, 6.443, 8.557], [2.372, 4.189, 8.645], [6.88, 8.829, 7.934], [8.402, 1.358, 9.498], [6.909, 7.975, 0.804], [3.463, 4.841, 1.405], [3.136, 9.415, 9.36], [3.097, 1.75, 9.807], [9.397, 3.003, 4.452], [0.493, 7.821, 4.515], [4.64, 6.024, 7.434], [1.351, 3.54, 2.985], [8.185, 8.008, 3.135], [3.068, 6.727, 9.647], [5.123, 3.338, 6.067], [10.112, 3.208, 8.678], [9.277, 0.291, 7.194], [2.726, 6.669, 5.537], [0.797, 4.937, 0.422], [8.643, 10.03, 1.417], [5.945, 10.199, 2.66]], "Si": [[0.844, 2.848, 4.351], [5.433, 0.877, 3.922], [4.473, 5.516, 2.568], [4.71, 2.004, 9.483], [8.177, 7.819, 7.971], [8.526, 2.818, 8.771], [2.775, 9.318, 7.724], [0.843, 4.478, 9.062], [8.285, 8.49, 1.52], [2.342, 0.392, 0.086], [8.477, 4.214, 3.837], [4.175, 7.034, 6.252], [5.696, 3.659, 4.59]], "Y": [[0.433, 6.233, 6.094], [5.238, 7.675, 9.162], [6.914, 0.656, 7.052], [7.416, 1.636, 1.588], [3.172, 2.668, 7.005], [1.026, 7.443, 9.704], [6.326, 4.613, 7.827], [5.946, 8.036, 3.406], [0.55, 9.702, 5.796], [7.442, 5.635, 0.713]]}}, "run_times": ["a learned potential's quench at 7 K/ps in LAMMPS, 4 melts to a run, 4 runs (401 atoms): 2,338 to 3,444 s each on 4 vCPUs (AMD EPYC).", "a learned potential's quench of 6 small cells in LAMMPS (81 atoms): 243 s on 4 vCPUs (AMD EPYC).", "r²SCAN relaxation, 6 runs (79 to 81 atoms): 27 to 67 s each on 16 vCPUs (AMD EPYC, Intel Xeon).", "r²SCAN single point, 6 runs (79 to 81 atoms): 7 to 13 s each on 16 vCPUs (Intel Xeon).", "HSE06 single point, 6 runs (79 to 81 atoms): 12 to 32 s each on 16 vCPUs (AMD EPYC, Intel Xeon)."]}